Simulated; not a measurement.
{"property": "nucleation of a metal on a surface: a small cluster, flat against heaped", "metal": "Sn", "atoms": 2, "substrate": "bare GaAs(110)", "series": ["Sn clusters on bare GaAs(110), by the number of atoms", "Clusters of 2 atoms on bare GaAs(110), by the metal", "Clusters of 2 Sn atoms, by the substrate"], "slab": "The slab was cut from the bulk crystal, with 5 atomic layers and a bare, relaxed back. The lowest 2 are held. Its cell has 60 atoms.", "method": "Plane-wave PAW DFT in our DFT code, with a dipole correction, a 2×2 k-mesh shifted off Γ and 0.03 eV of Gaussian smearing, from which the energies are extrapolated to none. r²SCAN+rVV10 (cutoff 450 eV) chose the structures. PBEsol (420 eV) and rev-vdW-DF2 (420 eV) relaxed those again wherever they give a value, with no wider search. All are on r²SCAN+rVV10's lattice. HSE06+D3(BJ) (420 eV) gives single points on r²SCAN+rVV10's structures. In our DFT code each final energy had a search for lower electronic states with collinear spins, which doesn't try every magnetic order. There is no spin–orbit, zero-point or thermal term, and no vibrations were calculated. The free atom is in each method's lowest state, which needn't be the real atom's.", "search": "The learned potentials PET-MAD-S v1.6.0 and PET-OMat-S v1.0.0 (with D3) and a third one relaxed 350 random, grown and altered starts, and any that split or came within 4.3 Å of its periodic image was dropped. r²SCAN+rVV10 at 450 eV on a 1×1 k-mesh shifted off Γ began to relax 10 of their low structures, and went on with 4, of which 4 had the full settings. A potential also chose some of the relaxations' steps, but every structure here ends on DFT's own forces (at most 0.06 eV/Å, or 0.08 in the other relaxed methods).", "definitions": "A cluster is heaped if an atom sits on top of others, or stands over 1.2 Å above one and clearly further from the slab, so an upright one counts. Any other is called flat, and can be tilted, puckered or even three-dimensional. Either may be a saddle. One under which a bond of the slab has parted counts apart, as reacted. Reactions, alloying and defects weren't searched for. But for their difference, the energies are of the lower of flat and heaped, and a positive binding is a gain.", "known_errors": "This method missed our own marks against measurements. In r²SCAN+rVV10, dimers' binding on metals had a median error of 47% (0.09 eV; always guessing the measured median gives 34%), too strong in 6 of 14, with the right sign in 10 of 11 changes over 0.1 eV. Lone atoms' binding, nearly all on metals, had a median error of 26% (0.53 eV; always guessing the measured median gives 15%), too strong in 21 of 26, with the right sign in 48 of 62 changes over 0.1 eV. Whether the flat cluster of six is the lower gave the observed wetting in 50 of 59 pairs, and wrongly said 'wets' in 9 and 'does not wet' in 0, while guessing that metals alone are wetted gets 50. No nitride, silica or passivated face was among these. A search of twice the effort from another seed, on 25 random pairs of this sort, ended over 0.1 eV lower for 8 of 129 structures and as much higher for 1 (by at most 1.2 eV, or 11% of that one's binding against free atoms). It found 6 forms that the first hadn't, and missed 3. With a denser mesh (and a metal one layer thicker) or a wider sheet, the binding per atom of 12 clusters of four against free atoms moved by at most 0.09 eV (2%). Heaped less flat moved by at most 0.11 eV (10% of its mean size), but for one case whose new search missed the lowest heap, by 2.0 eV.", "doubts": ["Some of these results are doubtful; see the notes after them."], "energies_eV": {"heaped less flat, for the whole cluster (positive if flat is lower)": {"r²SCAN+rVV10": 1.36, "PBEsol": 1.46, "rev-vdW-DF2": 1.41, "HSE06+D3(BJ)": 1.55}, "binding per atom, against lone adatoms": {"r²SCAN+rVV10": 0.21, "PBEsol": 0.16, "rev-vdW-DF2": 0.18, "HSE06+D3(BJ)": 0.29}, "binding of the last atom, against a lone adatom": {"r²SCAN+rVV10": 0.42, "PBEsol": 0.32, "rev-vdW-DF2": 0.37, "HSE06+D3(BJ)": 0.57}, "binding per atom, against free atoms": {"r²SCAN+rVV10": 2.87, "PBEsol": 3.05, "rev-vdW-DF2": 2.86, "HSE06+D3(BJ)": 3.02}}, "agreement_on_the_sign": {"heaped less flat, for the whole cluster (positive if flat is lower)": "all 4 methods agree", "binding per atom, against lone adatoms": "all 4 methods agree"}, "structures_in_r²SCAN+rVV10": {"surface_cell_ang": [[11.98, 0.0], [0.0, 11.3]], "flat": {"shape": "a line", "raised_atoms": 0, "distances_between_neighbours_ang": [2.87], "each_atom's_nearest_in_the_slab_ang": ["As 2.77, Ga 2.99", "As 2.77, Ga 2.99"], "heights_over_the_clean_slab's_highest_atom_but_H_ang": [1.59, 1.58], "largest_move_of_a_slab_atom_but_H_ang": 0.66, "bader_charge_e": 0.38, "atoms'_Hirshfeld_moments_muB": [0.0, 0.0], "moment_of_the_cell_muB": 0.0, "highest_filled_and_lowest_empty_level_on_the_mesh_from_the_vacuum_eV": [-4.8, -3.78], "binding_within_the_cluster_lifted_off_and_frozen_eV": 2.51, "binding_of_that_frozen_cluster_to_the_slab_eV": 3.22, "distance_to_its_periodic_image_ang": 9.1, "atoms_from_its_middle_ang": ["Sn -1.43 0.00 0.00", "Sn 1.43 0.00 0.00"], "nearest_slab_atoms_ang": ["As 1.95 -2.10 -1.73", "As -1.96 -2.10 -1.72", "Ga -0.01 1.91 -1.80"]}, "heaped": {"shape": "a line", "raised_atoms": 1, "distances_between_neighbours_ang": [2.75], "each_atom's_nearest_in_the_slab_ang": ["As 4.62", "Ga 2.75, As 3.06, As 3.06"], "heights_over_the_clean_slab's_highest_atom_but_H_ang": [4.0, 1.4], "largest_move_of_a_slab_atom_but_H_ang": 0.55, "bader_charge_e": 0.24, "atoms'_Hirshfeld_moments_muB": [1.3, 0.4], "moment_of_the_cell_muB": 2.0, "highest_filled_and_lowest_empty_level_on_the_mesh_from_the_vacuum_eV": [-4.76, -3.94], "binding_within_the_cluster_lifted_off_and_frozen_eV": 2.56, "binding_of_that_frozen_cluster_to_the_slab_eV": 1.81, "distance_to_its_periodic_image_ang": 10.7, "atoms_from_its_middle_ang": ["Sn 0.00 -0.44 1.30", "Sn 0.00 0.44 -1.30"], "nearest_slab_atoms_ang": ["Ga 0.00 2.60 -3.01", "As -1.93 -1.42 -2.79", "As 1.93 -1.42 -2.78"]}}, "states_in_HSE06+D3(BJ)": {"flat": {"moment_of_the_cell_muB": 0.0, "highest_filled_and_lowest_empty_level_on_the_mesh_from_the_vacuum_eV": [-4.88, -3.59]}, "heaped": {"moment_of_the_cell_muB": 2.0, "highest_filled_and_lowest_empty_level_on_the_mesh_from_the_vacuum_eV": [-4.81, -3.77]}, "clean slab": {"band_edges_from_the_vacuum_on_a_2x2_mesh_through_Gamma_eV": [-5.33, -4.0]}, "D3's_part_of_heaped_less_flat_which_can_jump_with_coordination_eV": 0.3}, "lone_adatom": {"binding_against_the_free_atom_eV": {"r²SCAN+rVV10": 2.66, "PBEsol": 2.89, "rev-vdW-DF2": 2.68, "HSE06+D3(BJ)": 2.73}, "in_r²SCAN+rVV10": {"each_atom's_nearest_in_the_slab_ang": ["Ga 2.80, Ga 2.81, As 2.95, As 3.07"], "heights_over_the_clean_slab's_highest_atom_but_H_ang": [0.98], "largest_move_of_a_slab_atom_but_H_ang": 0.4, "bader_charge_e": 0.38, "atoms'_Hirshfeld_moments_muB": [0.0], "moment_of_the_cell_muB": 0.0, "highest_filled_and_lowest_empty_level_on_the_mesh_from_the_vacuum_eV": [-5.09, -3.91]}}, "free_atom's_unpaired_electrons": {"r²SCAN+rVV10": 2.0, "PBEsol": 2.0, "rev-vdW-DF2": 2.0, "HSE06+D3(BJ)": 2.0, "r²SCAN+rVV10 in VASP": 2.0}, "clean_slab_in_r²SCAN+rVV10": {"band_edges_from_the_vacuum_on_a_2x2_mesh_through_Gamma_eV": [-5.17, -4.16]}, "notes_on_the_results": {"doubts": ["The program questioned the state or energy of the free atom in PBEsol (fractionally_occupied_shell) and the free atom in rev-vdW-DF2 (fractionally_occupied_shell)."]}, "run_times": ["relaxations with a learned potential, and not DFT, 5 runs (61 to 62 atoms): 1 to 8 s each on one shared H100.", "search for a cluster's structures on the learned potential PET-MAD-S v1.6.0, 2 runs (61 to 62 atoms): 132 to 289 s each on 8 vCPUs (AMD EPYC).", "search for a cluster's structures on the learned potential PET-OMat-S v1.0.0, 2 runs (61 to 62 atoms): 104 to 354 s each on 8 vCPUs (AMD EPYC).", "r²SCAN+rVV10 points of a first look at a cluster, in our DFT code, 10 runs (61 to 62 atoms): 96 to 327 s each on 8 vCPUs (AMD EPYC, AMD EPYC 9755, Intel Xeon).", "r²SCAN+rVV10 points of a first look at a cluster (first steps chosen on PET-MAD-S v1.6.0, corrected to them), in our DFT code, 3 runs (61 to 62 atoms): 188 to 258 s each on 8 vCPUs (AMD EPYC, Intel Xeon).", "r²SCAN+rVV10 points of a first look at a cluster (first steps chosen on PET-OMat-S v1.0.0, corrected to them), in our DFT code, 5 runs (61 to 62 atoms): 151 to 239 s each on 8 vCPUs (AMD EPYC).", "r²SCAN+rVV10 points that relax a cluster (first steps chosen on PET-MAD-S v1.6.0, corrected to them), in our DFT code, 2 runs (61 to 62 atoms): 33 to 40 s each on 8 vCPUs (AMD EPYC 9755).", "r²SCAN+rVV10 points that relax a cluster (first steps chosen on PET-OMat-S v1.0.0, corrected to them), in our DFT code (62 atoms): 187 s on 8 vCPUs (AMD EPYC 9755).", "r²SCAN+rVV10 points that relax a cluster, with the search for lower states, in our DFT code, 2 runs (62 atoms): 167 to 1,027 s each on 16 vCPUs (AMD EPYC, Intel Xeon).", "r²SCAN+rVV10 points that relax a cluster, with the search for lower states (first steps chosen on PET-MAD-S v1.6.0, corrected to them), in our DFT code, 2 runs (61 to 62 atoms): 179 to 287 s each on 16 vCPUs (AMD EPYC).", "r²SCAN+rVV10 points that relax a cluster, with the search for lower states (first steps chosen on PET-OMat-S v1.0.0, corrected to them), in our DFT code (62 atoms): 497 s on 16 vCPUs (AMD EPYC).", "PBEsol points that relax a cluster, with the search for lower states, in our DFT code, 2 runs (62 atoms): 131 to 516 s each on 16 vCPUs (AMD EPYC, Intel Xeon).", "rev-vdW-DF2 points that relax a cluster, with the search for lower states, in our DFT code, 2 runs (62 atoms): 252 to 671 s each on 16 vCPUs (AMD EPYC, Intel Xeon).", "HSE06+D3(BJ) single point of a cluster on its slab, with the search for lower states, in our DFT code, 3 runs (61 to 62 atoms): 668 to 1,155 s each on 32 vCPUs (AMD EPYC).", "r²SCAN+rVV10 single points of a cluster lifted off its slab, with the search for lower states, in our DFT code, 2 runs (2 atoms): 41 to 43 s each on 8 vCPUs (AMD EPYC).", "r²SCAN+rVV10 relaxation of a clean slab in our DFT code (60 atoms): 111 s on 16 vCPUs (AMD EPYC).", "test of whether clusters break a slab's bonds, on the learned potential PET-MAD-S v1.6.0 (64 atoms): 89 s on 4 vCPUs (AMD EPYC).", "test of whether clusters break a slab's bonds, on the learned potential PET-OMat-S v1.0.0 (64 atoms): 57 s on 4 vCPUs (Intel Xeon).", "PBEsol relaxation of a clean slab in our DFT code, 2 runs (60 atoms): 14 to 120 s each on 16 vCPUs (AMD EPYC).", "PBEsol points that relax a cluster, with the search for lower states (first steps chosen on PET-MAD-S v1.6.0, corrected to them), in our DFT code (61 atoms): 151 s on 16 vCPUs (AMD EPYC).", "rev-vdW-DF2 relaxation of a clean slab in our DFT code, 2 runs (60 atoms): 21 to 249 s each on 16 vCPUs (AMD EPYC, Intel Xeon).", "rev-vdW-DF2 points that relax a cluster, with the search for lower states (first steps chosen on PET-MAD-S v1.6.0, corrected to them), in our DFT code (61 atoms): 167 s on 16 vCPUs (AMD EPYC).", "r²SCAN+rVV10 single point of a clean slab, with the search for lower states, in our DFT code (60 atoms): 86 s on 16 vCPUs (AMD EPYC).", "r²SCAN+rVV10 states of a free atom in our DFT code (1 atoms): 148 s on 8 vCPUs (AMD EPYC).", "r²SCAN+rVV10 single point of a clean slab, for its band edges, in our DFT code (60 atoms): 9 s on one H200.", "PBEsol single point of a clean slab, with the search for lower states, in our DFT code (60 atoms): 54 s on 16 vCPUs (AMD EPYC).", "PBEsol states of a free atom in our DFT code (1 atoms): 70 s on 8 vCPUs (AMD EPYC).", "rev-vdW-DF2 single point of a clean slab, with the search for lower states, in our DFT code (60 atoms): 70 s on 16 vCPUs (AMD EPYC).", "rev-vdW-DF2 states of a free atom in our DFT code (1 atoms): 54 s on 8 vCPUs (AMD EPYC).", "HSE06+D3(BJ) single point of a clean slab, with the search for lower states, in our DFT code (60 atoms): 43 s on one H200.", "HSE06+D3(BJ) states of a free atom in our DFT code (1 atoms): 107 s on 8 vCPUs (AMD EPYC).", "HSE06+D3(BJ) single point of a clean slab, for its band edges, in our DFT code (60 atoms): 15 s on one H200."]}